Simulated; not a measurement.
{"formula": "CsRuO4", "space_group": "I4_1/a", "property": "phonon spectrum", "method": {"name": "harmonic phonons by finite displacements in r²SCAN", "program": "Our DFT code for the forces and phonopy 4.13 for the interpolation, with our own scripts for the force constants and sums", "known_error": "In our tests of r²SCAN, 11 of 136 crystals with a measured structure had an imaginary mode, and in 7 crystals whose lowest mode was at 20i to 73i cm⁻¹, VASP's lay within 9 cm⁻¹ of it."}, "notes": ["The force constants are from frozen waves at 8 distinct wavevectors, on a superlattice that is at least 11 Å across. The softest waves were calculated again with more k-points.", "Its magnetic state has less symmetry than its space group, as has any distortion that comes with it, which can split modes, and where it makes two kinds of one named point, the softer is listed.", "The zone's boundary is listed only where a wave doubles the cell.", "The dispersion's lines are in the reciprocal axes of the conventional cell, and run from Γ up to the wave that doubles the primitive cell. A point with * is interpolated, which is least sure for the lowest branches, and can make a real mode imaginary. The moments make some equivalent directions unlike. Each line is only one of those, and its indices don't say which. Without the LO–TO splitting, its longitudinal modes may be too low at ζ = 0, and any interpolated point is less sure.", "A negative frequency is an imaginary one.", "Wavevectors q are in the reciprocal axes of the conventional cell.", "The remaining notes are on the crystal's structure and ground state.", "r²SCAN can choose the wrong magnetic order, or give one to a crystal that really has none."], "caution": "Some of these results are doubtful; see the notes after them.", "structure": {"origin_choice": 2, "cell": {"a": 5.866, "c": 14.602}, "sites": [["Cs", "4a", 0, 0.25, 0.125], ["Ru", "4b", 0, 0.25, 0.625], ["O", "16f", 0.0439, 0.0067, 0.6888]], "relaxed_in": "r²SCAN", "starting_structure": "a guess, made by putting other elements into another crystal's structure, and relaxing or resizing it with learned potentials"}, "values": {"has_imaginary_modes": true, "most_imaginary_frequency_cm-1": -29, "most_imaginary_at": "Γ", "highest_frequency_cm-1": 927, "optical_frequencies_at_gamma_cm-1": [-29, -29, 37, 38, 38, 49, 52, 52, 80, 80, 82, 84, 86, 86, 94, 227, 232, 250, 262, 269, 279, 317, 317, 329, 329, 830, 850, 867, 879, 879, 891, 891, 912], "frequencies_at_zone_boundary_cm-1": {"q = (0, 0, 1)": [-26, -26, 18, 19, 38, 38, 46, 46, 59, 59, 67, 67, 73, 73, 75, 75, 91, 91, 241, 241, 246, 246, 274, 274, 317, 317, 329, 329, 840, 840, 879, 879, 888, 888, 892, 892], "q = (1/2, 0, 1/2)": [-14, -8, 19, 26, 39, 45, 49, 51, 60, 62, 65, 74, 75, 78, 83, 89, 90, 92, 231, 233, 239, 250, 268, 276, 316, 325, 328, 328, 820, 847, 858, 858, 886, 886, 894, 927], "q = (1/2, 1/2, 0)": [26, 26, 30, 30, 52, 52, 58, 58, 59, 59, 72, 72, 74, 74, 88, 88, 92, 92, 228, 234, 237, 238, 272, 278, 325, 325, 325, 325, 826, 829, 844, 844, 901, 901, 908, 908]}, "dispersion_cm-1": {"(ζ, 0, 0)": {"ζ = 0": [-29, -29, 0, 0, 0, 37, 38, 38, 49, 52, 52, 80, 80, 82, 84, 86, 86, 94, 227, 232, 250, 262, 269, 279, 317, 317, 329, 329, 830, 850, 867, 879, 879, 891, 891, 912], "ζ = 1/2*": [-22, 9, 27, 29, 38, 41, 49, 53, 59, 60, 68, 74, 76, 79, 82, 89, 90, 93, 230, 232, 240, 250, 269, 275, 316, 325, 328, 328, 821, 846, 857, 859, 886, 887, 895, 927], "ζ = 1": [-26, -26, 18, 19, 38, 38, 46, 46, 59, 59, 67, 67, 73, 73, 75, 75, 91, 91, 241, 241, 246, 246, 274, 274, 317, 317, 329, 329, 840, 840, 879, 879, 888, 888, 892, 892]}, "(ζ, ζ, 0)": {"ζ = 0": [-29, -29, 0, 0, 0, 37, 38, 38, 49, 52, 52, 80, 80, 82, 84, 86, 86, 94, 227, 232, 250, 262, 269, 279, 317, 317, 329, 329, 830, 850, 867, 879, 879, 891, 891, 912], "ζ = 1/4*": [-13, 14, 18, 32, 33, 40, 43, 49, 55, 59, 69, 72, 74, 83, 85, 87, 88, 96, 229, 231, 241, 253, 269, 277, 319, 321, 328, 330, 825, 844, 853, 858, 889, 891, 898, 922], "ζ = 1/2": [26, 26, 30, 30, 52, 52, 58, 58, 59, 59, 72, 72, 74, 74, 88, 88, 92, 92, 231, 231, 238, 238, 275, 275, 325, 325, 325, 325, 827, 827, 844, 844, 901, 901, 908, 908]}, "(0, 0, ζ)": {"ζ = 0": [-29, -29, 0, 0, 0, 37, 38, 38, 49, 52, 52, 80, 80, 82, 84, 86, 86, 94, 227, 232, 250, 262, 269, 279, 317, 317, 329, 329, 830, 850, 867, 879, 879, 891, 891, 912], "ζ = 1/2*": [-28, -27, 15, 15, 32, 36, 36, 49, 50, 50, 57, 76, 76, 77, 78, 89, 89, 89, 233, 235, 247, 258, 270, 278, 317, 317, 329, 329, 833, 847, 873, 879, 879, 892, 892, 904], "ζ = 1": [-26, -26, 18, 19, 38, 38, 46, 46, 59, 59, 67, 67, 73, 73, 75, 75, 91, 91, 241, 241, 246, 246, 274, 274, 317, 317, 329, 329, 840, 840, 879, 879, 888, 888, 892, 892]}}, "density_of_states": {"bin_width_cm-1": 50, "percent_of_modes": [17, 30, 0, 0, 10, 7, 11, 0, 0, 0, 0, 0, 0, 0, 0, 0, 7, 12, 4], "percent_imaginary": 2.9}, "mean_frequency_cm-1": null, "zero_point_energy_meV_per_atom": null, "vibrational_entropy_J_per_K_mol_atoms": null, "isochoric_heat_capacity_J_per_K_mol_atoms": null}, "ground_state": {"method": "r²SCAN", "program": "our DFT code", "energy_above_hull_meV_per_atom": 0, "magnetic_order": "antiferromagnetic"}, "notes_on_the_results": {"notes": ["With so small a gap the electrons are smeared by 0.15 eV, as a metal's are, which can put some of them across it.", "The band gap in r²SCAN is too small for Born charges, so the LO–TO splitting is left out near Γ, and the top of each band of modes may be too low. So may the highest frequency, and any gap between the bands may be too wide or not be real.", "There are imaginary modes at 6 of the 8 wavevectors that were calculated. The lowest calculated mode is 29i cm⁻¹ at Γ. It has 59% of its kinetic energy on O, 25% on Ru and 16% on Cs. O moves furthest. So the crystal would distort at 0 K, unless zero-point motion prevents it. Heat can make such a structure stable, which harmonic phonons can't show.", "The sums over the modes don't count as values, since they need every mode to be real. With every imaginary mode, which is 2.9% of all, taken as a real one of the same size, the sums over the zone give a mean frequency of 300 cm⁻¹, a zero-point energy of 55.8 meV per atom, and at 298 K an entropy of 36.3 and a heat capacity of 19.8 J/(K·mol of atoms). The lowest gap in the spectrum runs from 98 to 227 cm⁻¹.", "The forces are those of its calculated antiferromagnetic order at 0 K.", "The remaining notes are on the crystal's structure and ground state.", "The crystal's relaxation moved far from the starting structure.", "Without a U, the gap in r²SCAN of a compound with moments on an open d shell can be several times too narrow.", "The ground state leaves out spin–orbit coupling, which is strong on Ru, and can change or remove the moments, and with them the order and any gap."]}, "run_times": {"this_property": ["Our DFT code, r²SCAN single point, 263 runs (spin-polarised): from 22 s (24 atoms, 144 k-points) to 12 min (48 atoms, 192 k-points) on 16 vCPUs, summing to 15 h.", "Our DFT code, r²SCAN single point, 45 runs (48 atoms, 192 k-points, spin-polarised): 2.9 to 9.2 min each on 32 vCPUs (Intel Xeon), summing to 3.7 h.", "phonopy, phonon spectrum and thermal properties from given force constants (12 atoms): 2 s on 4 vCPUs (Intel Xeon).", "phonopy, phonon density of states from given force constants (12 atoms): 2 s on 4 vCPUs (Intel Xeon).", "phonopy, phonon dispersion from given force constants (12 atoms): 2 s on 4 vCPUs (Intel Xeon).", "Together these used 354 vCPU-hours."]}}